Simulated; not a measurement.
{"material": "P2₁/c Ba₃As₁₄(001) on Ibam Ba₂ZnAs₂(010)", "family": "junctions of semiconductors and insulators", "design": {"substrate": "Ba2ZnAs2", "film": "Ba3As14", "fit": 1}, "method": "One abrupt interface between two stoichiometric slabs in vacuum, at 0 K, with the film strained to the substrate. Indices are on the axes of each space group's standard setting. Each crystal was relaxed beforehand in r²SCAN+rVV10 in VASP. The learned potential PET-MAD ranked its faces and endings, and with D3 chose the arrangement, and but for magnetic metals and some other magnets set the film's thinning and inner displacements and each slab's far face, which DFT holds as they are. r²SCAN+rVV10 in our DFT code (PAW, 480 eV, dipole correction) relaxed up to 6 Å on each side of the interface, and the same atoms of each slab alone, for up to three pairs of endings. The values are those of the pair with the highest work of separation less the cost of its two cuts, which is the potential's less what the bare slabs gain in DFT. Band edges are those of the unstrained bulk crystals in HSE06, plus any spin–orbit shift from r²SCAN in VASP, lined up by the atoms' potentials in each slab's middle, and followed to the interface along any field there.", "check_against_measurements": {"summary": "The valence offsets were compared with published measurements on 103 pairs, whatever face was measured, and the conduction offsets on 40, many of them derived from measured gaps. They were 0.91 and 0.93 eV off (root mean square). Half of the valence offsets were within 0.38 eV, but 19 missed by over 1 eV, and the worst by 3.9 eV. Sorted afterwards, those with a face that is said to be made neutral by a partly filled plane, or with a warning of a field, did no better than predicting no change, and those with a gap of over 6 eV were about 1.2 eV off. The work and the dipole are unchecked. About a fifth of the library was added after this comparison: most of its magnets, ordered alloys and semimetals, every crystal of over 24 atoms, and those with Pr, Nd or a noble gas.", "properties": {"valence offset": {"bar": "missed, with a mean error in a change of 0.92 eV, against a bar of 0.35 and 1.76 for predicting no change", "least_change_taken_as_resolved": "0.95 eV"}, "conduction offset": {"bar": "missed, with a mean error in a change of 0.70 eV, against a bar of 0.35 and 1.42 for predicting no change", "least_change_taken_as_resolved": "0.95 eV"}}}, "known_limit": "Our DFT code often warns that a k-mesh, which is shifted off Γ, lacks the crystal's symmetry. For 107 bulk crystals with that warning, the HSE06 gaps were within 0.1 eV of VASP's. Its effect on the slabs is untested.", "warnings": ["Only those faces of Ba₃As₁₄ that have small cells were tried, so it may have one of lower energy.", "Nothing tests how far the two crystals would react in time, or whether this interface could be grown. Other faces, endings or oxygen contents can give very different values."], "caution": "Some of these results are doubtful; see the notes after them.", "substrate": {"formula": "Ba2ZnAs2", "space_group": "Ibam", "lattice_lengths_A": [6.881, 13.437, 6.543], "face": "(010)", "cells_in_the_ending": 1, "outer_planes_before_relaxing": "Ba₂, As₂ at 0.4 Å, Zn₂ at 1.9 Å", "on_the_relaxed_bare_face": "each element's outermost atom lies at a depth of 0.0 Å for Ba, 0.4 Å for As and 1.9 Å for Zn", "hse06_gap_eV": 1.12, "r2scan_rvv10_gap_without_spin_orbit_coupling_eV": 0.87, "spin_orbit_coupling_included": true, "bare_ionisation_energy_eV": 2.96, "bare_electron_affinity_eV": 1.84}, "film": {"formula": "Ba3As14", "space_group": "P2_1/c", "lattice_lengths_A": [6.878, 13.681, 12.175], "face": "(001)", "cells_in_the_ending": 1, "outer_planes_before_relaxing": "As₂, As₂ at 0.5 Å, As at 1.5 Å, BaAs at 2.4 Å (the cut goes through a plane of BaAs₃, and leaves it partly filled, with As₂)", "on_the_relaxed_bare_face": "each element's outermost atom lies at a depth of 0.0 Å for As and 2.6 Å for Ba", "note": "The lattice lengths are the unstrained crystal's, and the bare levels the strained film's.", "hse06_gap_eV": 1.76, "r2scan_rvv10_gap_without_spin_orbit_coupling_eV": 1.4, "spin_orbit_coupling_included": true, "bare_ionisation_energy_eV": 6.05, "bare_electron_affinity_eV": 4.29}, "fit": "1 cell of Ba₃As₁₄(001) on 2 of Ba₂ZnAs₂(010), with [100] along [100], in 90.0 Å² and 165 atoms; the film is strained by +0.0% and −4.3% in the plane and +2.6% along its normal", "values": {"valence_offset_eV": -0.58, "conduction_offset_eV": 0.07, "work_of_separation_J_per_m2": 0.52, "shortest_distance_across_A": 2.49, "interface_dipole_eV": 2.52, "alignment": "between types I and II, as the two conduction edges are nearly level"}, "standard_errors": {}, "definitions": {"valence_offset_eV": "The film's valence edge less the substrate's.", "conduction_offset_eV": "The film's conduction edge less the substrate's.", "work_of_separation_J_per_m2": "The energy to part the interface into two relaxed slabs, with the film still strained.", "shortest_distance_across_A": "The shortest distance between an atom of the substrate and one of the film.", "interface_dipole_eV": "How far joining raises the film's levels against the substrate's, from where a common vacuum level puts them."}, "search": ["the learned potential PET-MAD, with D3's dispersion, relaxed 32 placings, and has a work of separation of 0.51 J/m² for this one", "Ba₂ZnAs₂ ends, before relaxing and in one cell of its face, in Ba₂, As₂ at 0.4 Å, Zn₂ at 1.9 Å", "Ba₃As₁₄ ends, before relaxing and in one cell of its face, in As₂, As₂ at 0.5 Å, As at 1.5 Å, BaAs at 2.4 Å (the cut goes through a plane of BaAs₃, and leaves it partly filled, with As₂)"], "other_endings": [], "bonding": "shortest distance across 2.49 Å (As–As, the film's atom first); contacts within 1.17 times their covalent radii and 0.7 Å of both atoms' shortest: As–As 1.1 per nm² at 2.49 Å, As–Ba 4.4 per nm² at 3.27–3.65 Å", "structure": {"cell_A": [[0.0, 6.881, 0.0], [-13.086, 0.0, 0.0], [0.0, 0.0, 69.12]], "symbols": "Ba Ba As As Zn Zn As As Ba Ba Ba Ba As As Zn Zn As As Ba Ba Ba Ba As As Zn Zn As As Ba Ba Ba Ba As As Zn Zn As As Ba Ba Ba Ba As As Zn Zn As As Ba Ba Ba Ba As As Zn Zn As As Ba Ba Ba Ba As As Zn Zn As As Ba Ba Ba Ba As As Zn Zn As As Ba Ba As As As As As Ba As As Ba As As Ba As As As As As As As As As As Ba As As Ba As As Ba As As As As As As As As As As Ba As As Ba As As Ba As As As As As As As As As As Ba As As Ba As As Ba As As As As As As As As As As Ba As As Ba As As Ba As As As As As", "substrate_atoms": 80, "positions_from_the_learned_potential_A": [[-6.54, 5.43, 7.32], [-3.27, 1.46, 7.33], [-3.28, 4.83, 7.78], [-0.0, 2.06, 7.78], [-4.9, 3.45, 9.22], [-1.64, 3.45, 9.22], [-3.27, 2.05, 10.61], [-6.54, 4.84, 10.61], [-0.0, 1.34, 11.06], [-3.27, 5.55, 11.07], [-3.27, 2.1, 14.01], [-6.54, 4.78, 14.01], [-0.0, 1.39, 14.43], [-3.27, 5.5, 14.43], [-1.64, 6.88, 15.88], [-4.91, 6.88, 15.88], [-6.54, 5.5, 17.32], [-3.27, 1.39, 17.32], [-3.27, 4.78, 17.75], [-0.0, 2.1, 17.75], [-6.54, 5.54, 20.73], [-3.27, 1.34, 20.73], [-3.27, 4.83, 21.15], [-0.0, 2.06, 21.15], [-4.91, 3.44, 22.6], [-1.64, 3.44, 22.6], [-3.27, 2.06, 24.04], [-6.54, 4.83, 24.04], [-0.0, 1.34, 24.47], [-3.27, 5.54, 24.47], [-3.3, 2.12, 27.41], [-6.59, 4.72, 27.4], [-0.03, 1.4, 27.92], [-3.25, 5.47, 27.85], [-1.7, 0.08, 29.3], [-4.93, 6.84, 29.2], [-6.58, 5.43, 30.62], [-3.35, 1.31, 30.7], [-3.41, 4.8, 31.16], [-0.1, 2.05, 31.45], [-0.0, 5.43, 7.32], [-9.81, 1.46, 7.33], [-9.82, 4.83, 7.78], [-6.54, 2.06, 7.78], [-11.45, 3.45, 9.22], [-8.18, 3.45, 9.22], [-9.81, 2.05, 10.61], [-0.0, 4.84, 10.61], [-6.54, 1.34, 11.06], [-9.82, 5.55, 11.07], [-9.81, 2.1, 14.01], [-13.09, 4.78, 14.01], [-6.54, 1.39, 14.43], [-9.81, 5.5, 14.43], [-8.18, 6.88, 15.88], [-11.45, 6.88, 15.88], [-13.09, 5.5, 17.32], [-9.81, 1.39, 17.32], [-9.81, 4.78, 17.75], [-6.54, 2.1, 17.75], [-13.09, 5.54, 20.73], [-9.81, 1.34, 20.73], [-9.81, 4.83, 21.15], [-6.54, 2.06, 21.15], [-11.45, 3.44, 22.6], [-8.18, 3.44, 22.6], [-9.81, 2.06, 24.04], [-13.09, 4.83, 24.04], [-6.54, 1.34, 24.47], [-9.81, 5.54, 24.47], [-9.86, 2.11, 27.42], [-0.02, 4.8, 27.4], [-6.57, 1.34, 27.83], [-9.89, 5.48, 27.84], [-8.24, 6.84, 29.21], [-11.44, 0.08, 29.34], [-13.08, 5.41, 30.65], [-9.78, 1.33, 30.69], [-9.74, 4.77, 31.16], [-6.58, 1.84, 31.21], [-6.6, 6.5, 61.51], [-8.34, 4.95, 61.8], [-9.86, 1.52, 61.2], [-10.47, 6.15, 61.52], [-7.73, 1.19, 60.08], [-6.28, 4.2, 59.17], [-9.57, 4.98, 59.54], [-8.39, 6.58, 58.24], [-10.69, 2.15, 58.07], [-0.17, 4.28, 57.67], [-11.77, 5.87, 56.68], [-2.09, 6.83, 56.35], [-7.86, 2.89, 56.6], [-6.04, 1.33, 56.56], [-4.88, 5.0, 56.16], [-4.06, 2.76, 56.11], [-0.53, 2.9, 55.7], [-7.06, 4.61, 55.13], [-10.61, 4.74, 54.76], [-11.48, 2.52, 54.67], [-12.59, 6.16, 54.27], [-1.3, 4.59, 54.19], [-8.71, 0.7, 54.15], [-5.16, 1.63, 54.2], [-6.64, 3.2, 53.18], [-4.18, 5.47, 52.85], [-1.76, 0.88, 52.51], [-3.22, 2.44, 51.46], [-12.74, 3.36, 51.54], [-7.06, 6.36, 51.5], [-8.86, 4.79, 51.4], [-9.98, 1.53, 51.02], [-10.84, 6.19, 50.92], [-1.31, 6.36, 50.56], [-7.83, 1.19, 49.98], [-4.31, 1.29, 49.57], [-3.44, 5.95, 49.51], [-2.33, 2.72, 49.1], [-0.51, 1.19, 49.05], [-6.24, 4.19, 48.97], [-9.71, 5.07, 49.02], [-8.27, 6.69, 48.01], [-10.72, 2.04, 47.68], [-0.07, 4.29, 47.35], [-11.74, 5.91, 46.32], [-2.11, 6.78, 46.39], [-7.85, 2.89, 46.32], [-6.03, 1.36, 46.24], [-4.91, 5.01, 45.86], [-4.06, 2.79, 45.77], [-0.53, 2.92, 45.39], [-7.06, 4.62, 44.82], [-10.61, 4.78, 44.43], [-11.48, 2.55, 44.34], [-12.59, 6.19, 43.95], [-1.3, 4.62, 43.86], [-8.71, 0.74, 43.82], [-5.16, 1.66, 43.87], [-6.64, 3.23, 42.86], [-4.18, 5.5, 42.52], [-1.76, 0.91, 42.18], [-3.22, 2.47, 41.13], [-12.74, 3.39, 41.21], [-7.06, 6.39, 41.17], [-8.86, 4.82, 41.08], [-9.98, 1.56, 40.7], [-10.76, 6.2, 40.33], [-1.3, 6.36, 40.26], [-7.77, 1.28, 39.74], [-4.29, 1.34, 39.2], [-3.46, 5.98, 39.18], [-2.29, 2.76, 38.78], [-0.46, 1.21, 38.8], [-6.29, 4.2, 38.98], [-9.62, 5.29, 38.34], [-7.97, 0.01, 37.66], [-10.63, 2.02, 37.43], [-13.05, 4.32, 37.34], [-11.66, 5.97, 36.3], [-1.88, 6.7, 36.23], [-0.5, 2.92, 35.39], [-11.04, 5.06, 34.15], [-11.43, 2.7, 34.26], [-0.04, 5.96, 33.07], [-1.7, 4.34, 33.86]], "relaxed_positions_A": [[-6.54, 5.43, 7.32], [-3.27, 1.46, 7.33], [-3.28, 4.83, 7.78], [-0.0, 2.06, 7.78], [-4.9, 3.45, 9.22], [-1.64, 3.45, 9.22], [-3.27, 2.05, 10.61], [-6.54, 4.84, 10.61], [-0.0, 1.34, 11.06], [-3.27, 5.55, 11.07], [-3.27, 2.1, 14.01], [-6.54, 4.78, 14.01], [0.0, 1.39, 14.43], [-3.27, 5.5, 14.43], [-1.64, 6.88, 15.88], [-4.91, 6.88, 15.88], [-6.54, 5.5, 17.32], [-3.27, 1.39, 17.32], [-3.27, 4.78, 17.75], [0.0, 2.1, 17.75], [-6.54, 5.54, 20.73], [-3.27, 1.34, 20.73], [-3.27, 4.83, 21.15], [0.0, 2.06, 21.15], [-4.91, 3.44, 22.6], [-1.64, 3.44, 22.6], [-3.27, 2.06, 24.04], [-6.54, 4.83, 24.04], [0.0, 1.34, 24.47], [-3.27, 5.54, 24.47], [-3.3, 2.12, 27.45], [-6.57, 4.76, 27.44], [-0.04, 1.42, 27.92], [-3.25, 5.49, 27.87], [-1.7, 0.09, 29.32], [-4.93, 6.86, 29.26], [-6.58, 5.42, 30.66], [-3.35, 1.34, 30.77], [-3.41, 4.81, 31.15], [-0.09, 2.05, 31.44], [-0.0, 5.43, 7.32], [-9.81, 1.46, 7.33], [-9.82, 4.83, 7.78], [-6.54, 2.06, 7.78], [-11.45, 3.45, 9.22], [-8.18, 3.45, 9.22], [-9.81, 2.05, 10.61], [-0.0, 4.84, 10.61], [-6.54, 1.34, 11.06], [-9.82, 5.55, 11.07], [-9.81, 2.1, 14.01], [-13.09, 4.78, 14.01], [-6.54, 1.39, 14.43], [-9.81, 5.5, 14.43], [-8.18, 6.88, 15.88], [-11.45, 6.88, 15.88], [-13.09, 5.5, 17.32], [-9.81, 1.39, 17.32], [-9.81, 4.78, 17.75], [-6.54, 2.1, 17.75], [-13.09, 5.54, 20.73], [-9.81, 1.34, 20.73], [-9.81, 4.83, 21.15], [-6.54, 2.06, 21.15], [-11.45, 3.44, 22.6], [-8.18, 3.44, 22.6], [-9.81, 2.06, 24.04], [-13.09, 4.83, 24.04], [-6.54, 1.34, 24.47], [-9.81, 5.54, 24.47], [-9.85, 2.13, 27.45], [-0.02, 4.82, 27.43], [-6.56, 1.37, 27.85], [-9.89, 5.5, 27.84], [-8.23, 6.87, 29.24], [-11.45, 0.11, 29.33], [-13.08, 5.42, 30.68], [-9.8, 1.37, 30.73], [-9.75, 4.8, 31.12], [-6.59, 1.9, 31.18], [-6.57, 6.43, 61.52], [-8.31, 4.88, 61.8], [-9.84, 1.45, 61.21], [-10.44, 6.08, 61.53], [-7.71, 1.12, 60.09], [-6.25, 4.13, 59.18], [-9.54, 4.91, 59.54], [-8.36, 6.51, 58.25], [-10.66, 2.08, 58.08], [-0.14, 4.21, 57.67], [-11.74, 5.8, 56.69], [-2.06, 6.76, 56.36], [-7.83, 2.82, 56.61], [-6.01, 1.26, 56.57], [-4.85, 4.93, 56.17], [-4.03, 2.69, 56.12], [-0.5, 2.83, 55.71], [-7.03, 4.54, 55.14], [-10.58, 4.67, 54.77], [-11.45, 2.45, 54.68], [-12.56, 6.09, 54.28], [-1.27, 4.52, 54.2], [-8.68, 0.64, 54.16], [-5.13, 1.56, 54.21], [-6.61, 3.13, 53.19], [-4.16, 5.4, 52.86], [-1.73, 0.81, 52.52], [-3.19, 2.37, 51.47], [-12.71, 3.29, 51.55], [-7.03, 6.29, 51.51], [-8.83, 4.72, 51.41], [-9.95, 1.46, 51.03], [-10.81, 6.12, 50.93], [-1.28, 6.29, 50.57], [-7.8, 1.12, 49.99], [-4.28, 1.22, 49.57], [-3.41, 5.88, 49.52], [-2.3, 2.65, 49.1], [-0.48, 1.12, 49.05], [-6.22, 4.12, 48.98], [-9.68, 5.0, 49.03], [-8.24, 6.62, 48.02], [-10.69, 1.98, 47.69], [-0.04, 4.22, 47.36], [-11.71, 5.84, 46.33], [-2.08, 6.71, 46.4], [-7.82, 2.83, 46.33], [-6.0, 1.29, 46.25], [-4.88, 4.94, 45.86], [-4.03, 2.72, 45.78], [-0.5, 2.85, 45.4], [-7.03, 4.55, 44.83], [-10.58, 4.71, 44.44], [-11.45, 2.48, 44.35], [-12.56, 6.12, 43.95], [-1.27, 4.55, 43.87], [-8.68, 0.67, 43.83], [-5.13, 1.59, 43.88], [-6.61, 3.16, 42.86], [-4.16, 5.43, 42.53], [-1.73, 0.84, 42.19], [-3.19, 2.4, 41.14], [-12.71, 3.32, 41.22], [-7.03, 6.32, 41.18], [-8.83, 4.75, 41.08], [-9.95, 1.49, 40.7], [-10.67, 6.12, 40.27], [-1.29, 6.31, 40.25], [-7.74, 1.23, 39.77], [-4.27, 1.29, 39.21], [-3.45, 5.92, 39.17], [-2.25, 2.7, 38.8], [-0.42, 1.15, 38.8], [-6.33, 4.17, 38.96], [-9.73, 5.42, 38.08], [-7.9, 0.06, 37.61], [-10.6, 2.03, 37.43], [-13.05, 4.36, 37.37], [-11.63, 6.0, 36.27], [-1.89, 6.71, 36.19], [-0.47, 2.92, 35.45], [-10.98, 5.0, 34.15], [-11.43, 2.67, 34.29], [-0.01, 5.92, 33.12], [-1.67, 4.28, 33.86]], "largest_force_eV_per_A": 0.067}, "notes_on_the_results": {"warnings": ["Alone, the slab of Ba₃As₁₄ has states deep in its gap, as a face that isn't fully reconstructed does. Its bare levels, the dipole and the work may therefore be far from a real surface's, and so may the line-up where the crystals hardly bond."]}, "run_times": ["structure search with the learned potential PET-MAD and D3 (165 atoms): 301 s on 16 vCPUs (Intel Xeon).", "r²SCAN+rVV10 potentials and edges of a bulk crystal in our DFT code, 2 runs (10 to 34 atoms): 11 to 16 s each on 16 vCPUs (AMD EPYC).", "HSE06 band edges of a bulk crystal in our DFT code (10 atoms): 13 s on 16 vCPUs (AMD EPYC).", "HSE06 band edges of a bulk crystal in our DFT code (34 atoms): 66 s on 60 vCPUs (Intel Xeon).", "r²SCAN+rVV10 relaxation of a slab in our DFT code, 3 runs (80 to 165 atoms): 155 to 916 s each on 16 vCPUs (Intel Xeon).", "r²SCAN+rVV10 single point of a slab in our DFT code, 3 runs (80 to 165 atoms): 155 to 878 s each on 16 vCPUs (Intel Xeon)."]}